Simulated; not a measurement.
{"property": "the segregation of a surface solute to a step, and its effect on the step's energy", "crystal": "fcc Ni", "terrace": "(111)", "step": "the B step (close-packed, with a triangular microfacet)", "guest": "Ag", "series": ["Solutes at the B step (close-packed, with a triangular microfacet) on Ni(111), by the guest", "Ag as a solute at steps, by the surface and its step"], "method": "Plane-wave PAW DFT in VASP 6.6.1, in r²SCAN+rVV10, PBEsol and RPBE, with the datasets Ni and Ag (made for PBE), a cutoff of 400 eV and 0.3 eV of first-order Methfessel–Paxton smearing, from which the energies are extrapolated to none. In rVV10, b is 11.95. PBEsol relaxed the atoms, keeping their symmetry, until no force passed 0.018 eV/Å, with rough real-space projectors and 12 k-points in the whole zone. Each method's energy is a single point on that structure, stretched to the method's own bulk lattice, on 20 k-points in PBEsol and as dense a mesh in the others. The host began ferromagnetic, with collinear spins. The guest began with no moment. The guest's moment is that within its PAW sphere, and is positive along the magnetisation. There is no spin–orbit, zero-point or thermal term. No reconstruction was tried, though some real faces and edges have one. The slab is a (332) vicinal face of 81 atoms, about 5 layers thick with its lowest 39 atoms held, whose terraces are 11.3 Å wide. It has one guest in each 7.3 Å along the steps. All sites share that cell and k-mesh, and the single points have a dipole correction.", "definitions": "The guest took the place of one Ni atom in the top layer: in the terrace's middle, in the step's edge, or in its foot, which is the lower terrace's first bare row. It was also added against the step, where the next row would begin, and in each sort of hollow in the terrace's middle. Those slabs have one more Ni atom, which is counted at the bulk metal's energy, as if it came from a kink. Deeper sites, kinks and pairs of guests weren't tried, and any of them may lie lower. The binding is the lowest energy in the terrace's middle less the lowest at the step, so a positive one means that the guest gathers at steps. The ratio of occupancies is the Boltzmann factor of that alone, for dilute guests in equilibrium. The change in the step's energy is for moving one guest from the terraces to each 7.3 Å of step. Distances are PBEsol's, with the edge and the terrace's plane taken at the unrelaxed sites, and neighbours' coordinates are along the step, across it towards the lower terrace, and up from the terrace.", "known_errors": "This method missed our check against 30 observations of whether a guest gathers at steps, which asked it to beat always guessing steps. The sign of r²SCAN+rVV10's binding was right in 27 of the 29 that it was run on, and PBEsol's and RPBE's in 28 of 30, exactly as many as by that guess. Every wrong sign was that of a binding within about 0.06 eV of zero, and r²SCAN+rVV10's for Fe in Pt compared unlike magnetic states. The test is weak: only two of the observed guests stay on terraces, several were seen as rows and not as single atoms, and it doesn't test the binding's size. Those counts are for our usual k-mesh. On a denser one, r²SCAN+rVV10's binding of S on Cu(100) goes from just under zero to 0.02 eV, which makes that sign wrong too. The cell's size is the largest numerical error that we found. In PBEsol tests of guests on Cu, Mo and Ru, terraces about 1.5 times as wide moved the binding by 0.01 to 0.12 eV, which is 5 to 40% of those over 0.1 eV. From five to seven layers, that of Cu in Mo ranged from 0.30 to 0.35 eV. From five to eight, that of In in Cu fell from 0.13 to 0.09 eV, though on a denser k-mesh only from 0.11 to 0.10. Denser meshes moved four guests' bindings by at most 0.02 eV (17%), but that of S on a thinner slab of Cu(100) from 0.03 to 0.06 eV. For 40 guests on Cu and Ag that we chose for their sensitivity to the mesh, one 1.4 times as dense each way as our usual one moved the bindings by a median of 0.03 eV and by at most 0.05 eV, and those over 0.1 eV by 4 to 30%. On Al, a mesh 1.7 times as dense each way as our usual one moved them by up to 0.05 eV, which took that of Ag from 0.25 to 0.20 eV (20%). Relaxing in each method moved those of In and O on Cu, which have no spin, by under 0.01 eV (5%). In r²SCAN+rVV10 it lowered that of Mo in Cu, whose moment differs between methods, by 0.03 eV (19%). Randomly moved starts found no lower site in four cases.", "binding_to_the_step_eV": {"r²SCAN+rVV10": 0.41, "PBEsol": 0.38, "RPBE": 0.38}, "agreement": "The methods agree on its sign, and their range is 9% of their mean.", "energies_relative_to_that_in_the_terrace_eV": {"in the edge": {"r²SCAN+rVV10": -0.41, "PBEsol": -0.38, "RPBE": -0.39}, "in the foot": {"r²SCAN+rVV10": 0.7, "PBEsol": 0.7, "RPBE": 0.68}, "added against the step": {"r²SCAN+rVV10": -0.33, "PBEsol": -0.28, "RPBE": -0.37}, "added on the terrace": {"r²SCAN+rVV10": 0.15, "PBEsol": 0.28, "RPBE": -0.01}}, "lowest_at_the_step": {"r²SCAN+rVV10": "in the edge", "PBEsol": "in the edge", "RPBE": "in the edge, or added against the step, within 0.05 eV"}, "check_of_the_k_mesh": "On the relaxations' mesh, which is about 1.5 times as coarse each way, PBEsol's binding changes by +3 meV (1%), and its energies relative to the terrace by up to 12 meV. The values' own mesh usually errs by much less.", "log10_of_the_ratio_of_the_best_step_site's_occupancy_to_the_best_terrace_site's": {"25 °C": {"r²SCAN+rVV10": 7.0, "PBEsol": 6.5, "RPBE": 6.4}, "200 °C": {"r²SCAN+rVV10": 4.4, "PBEsol": 4.1, "RPBE": 4.0}, "400 °C": {"r²SCAN+rVV10": 3.1, "PBEsol": 2.9, "RPBE": 2.8}}, "change_in_the_step's_energy_at_this_coverage_meV_per_ang": {"r²SCAN+rVV10": -56, "PBEsol": -52, "RPBE": -50}, "clean_step_energy_from_thicker_slabs_meV_per_ang": {"r²SCAN+rVV10": 170, "PBEsol": 170, "RPBE": 131}, "sites": [{"site": 1, "place": "in the terrace", "nearest_atoms": "6 Ni of the terrace at 2.54 to 2.55 Å and 3 Ni beneath the surface at 2.78 Å", "above_the_terrace's_plane_ang": 0.42, "energy_relative_to_that_in_the_terrace_eV": {"r²SCAN+rVV10": 0.0, "PBEsol": 0.0, "RPBE": 0.0}, "moment_muB": {"r²SCAN+rVV10": 0.0, "PBEsol": 0.0, "RPBE": 0.0}, "neighbours_from_the_guest_ang": ["Ni 2.50 -0.01 -0.45", "Ni -2.50 -0.01 -0.45", "Ni 1.26 -2.17 -0.43", "Ni -1.26 -2.17 -0.43", "Ni 1.25 2.17 -0.46", "Ni -1.25 2.17 -0.46", "Ni 0.00 -1.42 -2.39", "Ni 1.22 0.69 -2.40", "Ni -1.22 0.69 -2.40"]}, {"site": 2, "place": "in the edge", "nearest_atoms": "2 Ni of the edge at 2.55 Å, 2 Ni of the foot at 2.61 Å, 2 Ni of the terrace at 2.65 Å and 1 Ni beneath the surface at 2.70 Å", "beyond_the_edge_ang": 0.16, "above_the_edge_ang": 0.24, "energy_relative_to_that_in_the_terrace_eV": {"r²SCAN+rVV10": -0.41, "PBEsol": -0.38, "RPBE": -0.39}, "moment_muB": {"r²SCAN+rVV10": 0.0, "PBEsol": 0.0, "RPBE": 0.0}, "neighbours_from_the_guest_ang": ["Ni 2.51 -0.26 -0.34", "Ni -2.51 -0.26 -0.34", "Ni -1.23 0.59 -2.22", "Ni 1.23 0.59 -2.22", "Ni -1.23 -2.33 -0.27", "Ni 1.23 -2.33 -0.27", "Ni 0.00 -1.55 -2.21"]}, {"site": 3, "place": "in the foot", "nearest_atoms": "2 Ni of the edge at 2.48 Å, 2 Ni of the terrace at 2.48 Å, 2 Ni of the foot at 2.50 Å and 5 Ni beneath the surface at 2.59 to 2.69 Å", "beyond_the_edge_ang": 0.84, "above_the_edge_ang": -1.8, "energy_relative_to_that_in_the_terrace_eV": {"r²SCAN+rVV10": 0.7, "PBEsol": 0.7, "RPBE": 0.68}, "moment_muB": {"r²SCAN+rVV10": 0.0, "PBEsol": 0.0, "RPBE": 0.0}, "neighbours_from_the_guest_ang": ["Ni 1.28 2.12 -0.22", "Ni -1.28 2.12 -0.22", "Ni 1.29 -1.03 1.86", "Ni -1.29 -1.03 1.86", "Ni 2.50 -0.08 -0.13", "Ni -2.50 -0.08 -0.13", "Ni 1.24 0.58 -2.20", "Ni -1.24 0.58 -2.20", "Ni 1.24 -2.27 -0.18", "Ni -1.24 -2.27 -0.18", "Ni 0.00 -1.55 -2.19"]}, {"site": 4, "place": "added against the step", "nearest_atoms": "2 Ni of the terrace at 2.58 Å, 1 Ni of the foot at 2.60 Å and 2 Ni of the edge at 2.62 Å", "beyond_the_edge_ang": 2.22, "above_the_edge_ang": 0.14, "energy_relative_to_that_in_the_terrace_eV": {"r²SCAN+rVV10": -0.33, "PBEsol": -0.28, "RPBE": -0.37}, "moment_muB": {"r²SCAN+rVV10": 0.0, "PBEsol": 0.0, "RPBE": 0.0}, "neighbours_from_the_guest_ang": ["Ni -1.24 0.64 -2.16", "Ni 1.24 0.64 -2.16", "Ni 0.00 -1.49 -2.14", "Ni -1.23 -2.31 -0.21", "Ni 1.23 -2.31 -0.21"]}, {"site": 5, "place": "added on the terrace, in an fcc hollow", "nearest_atoms": "3 Ni of the terrace at 2.53 Å", "above_the_terrace's_plane_ang": 2.04, "energy_relative_to_that_in_the_terrace_eV": {"r²SCAN+rVV10": 0.15, "PBEsol": 0.28, "RPBE": -0.01}, "moment_muB": {"r²SCAN+rVV10": 0.0, "PBEsol": 0.0, "RPBE": 0.0}, "neighbours_from_the_guest_ang": ["Ni 0.00 -1.44 -2.08", "Ni 1.25 0.71 -2.08", "Ni -1.25 0.71 -2.08"]}, {"site": 6, "place": "added on the terrace, in an hcp hollow", "nearest_atoms": "3 Ni of the terrace at 2.53 to 2.54 Å", "above_the_terrace's_plane_ang": 2.05, "energy_above_this_place's_lowest_in_the_relaxations_eV": {"PBEsol": 0.01}, "moment_muB": {"PBEsol": 0.0}}], "clean_slab_in_PBEsol": {"atom_of_the_terrace": {"neighbours_within_2.9_ang": 9, "filled_d_states'_centre_relative_to_the_Fermi_level_eV": -1.81}, "atom_of_the_foot": {"neighbours_within_2.9_ang": 11, "filled_d_states'_centre_relative_to_the_Fermi_level_eV": -2.02}, "atom_of_the_edge": {"neighbours_within_2.9_ang": 7, "filled_d_states'_centre_relative_to_the_Fermi_level_eV": -1.69}}, "bulk_lattices_ang": {"r²SCAN+rVV10": {"a": 3.47}, "PBEsol": {"a": 3.462}, "RPBE": {"a": 3.554}}, "bulk_moments_muB": {"r²SCAN+rVV10": 0.73, "PBEsol": 0.63, "RPBE": 0.66}, "run_times": ["r²SCAN+rVV10 fit of a bulk lattice, in VASP (1 atoms): 470 s on 16 vCPUs (AMD EPYC).", "PBEsol fit of a bulk lattice, in VASP (1 atoms): 123 s on 16 vCPUs (AMD EPYC).", "RPBE fit of a bulk lattice, in VASP (1 atoms): 62 s on 16 vCPUs (Intel Xeon).", "PBEsol relaxation of a slab, in VASP, which ended unfinished (27 atoms): 1,734 s on 16 vCPUs (Intel Xeon).", "PBEsol relaxation of a slab, in VASP (27 atoms): 372 s on 16 vCPUs (AMD EPYC).", "PBEsol relaxation of a slab, in VASP, 6 runs (81 to 82 atoms): 1,862 to 3,067 s each on 32 vCPUs (AMD EPYC).", "PBEsol single point of a slab, in VASP, 7 runs (81 to 82 atoms): 4,021 to 7,608 s each on 32 vCPUs (AMD EPYC).", "r²SCAN+rVV10 single point of a slab, in VASP, 5 runs (81 to 82 atoms): 5,127 to 8,014 s each on 32 vCPUs (AMD EPYC).", "RPBE single point of a slab, in VASP, 5 runs (81 to 82 atoms): 3,889 to 7,816 s each on 32 vCPUs (AMD EPYC, Intel Xeon)."]}